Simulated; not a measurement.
{"series": "Paramagnetic Mg on a site of a group-IV crystal, at the charge -1, with S = 1/2", "what_changes": "the host or the site, and with them perhaps the atom that holds the spin", "about": "These values are gathered from the members' own records, and the series may have further members that aren't given here. A pair of members is compared in the methods that have both. The methods disagree on it if two put it in opposite orders, each by more than any stated margin, and it's otherwise too close to tell if one is within that margin. Signs are counted likewise. A percentage is null where the mean size is within the margin. Agreement between methods doesn't show that they're right.", "quantities": [{"quantity": "the isotropic hyperfine coupling of ²⁵Mg, in MHz", "methods_and_checks": ["These are calculated by DFT in VASP, in HSE06, a dielectric-dependent PBE0, r²SCAN and PBEsol, all at HSE06's static structure, with no spin–orbit coupling. Even in the hybrids, a small isotropic part can be off by tens of per cent or more for that reason, as each record's tests on radicals show. Each cell has one k-point. For the same spin density a coupling goes as 1/S. Against measured couplings, HSE06's median error in size was 7% for nuclei other than transition-metal guests' own, which passed our check, and 39% for those, which missed it: d³ and d⁵ ions were too small, and the d⁷ and d⁸ ions of Co, Ni and Cu too large."], "members": [{"member": "Mg_C(-1) in diamond", "HSE06": 10.1, "DD-PBE0": 9.09, "r²SCAN": 6.78, "PBEsol": 3.33}, {"member": "Mg_Ge(-1) in germanium", "note": "its one k-point may be rough; its spin is spread widely; perhaps not the lowest state", "HSE06": 1.75, "DD-PBE0": 0.52, "r²SCAN": -0.61, "PBEsol": -0.46}, {"member": "Mg_Si(-1) in 3C-SiC", "note": "its own record has a further note", "HSE06": 6.66, "DD-PBE0": 6.16, "r²SCAN": 4.63, "PBEsol": 2.49}, {"member": "Mg_Si(-1) in 4H-SiC", "note": "on the quasi-cubic site of Si", "HSE06": 7.16, "DD-PBE0": 6.17, "r²SCAN": 4.41, "PBEsol": 2.49}, {"member": "Mg_Si(-1) in silicon", "HSE06": 3.52, "DD-PBE0": 2.14, "r²SCAN": 0.04, "PBEsol": -0.42}], "agreement": {"margin": 1.0, "all methods": {"on_each_member's_sign": {"agree": 3, "disagree": 0, "too_close_to_tell": 2}, "on_each_pair's_order": {"agree": 6, "disagree": 0, "too_close_to_tell": 4}}, "DD-PBE0 against HSE06": {"on_each_member's_sign": {"agree": 4, "disagree": 0, "too_close_to_tell": 1}, "on_each_pair's_order": {"agree": 9, "disagree": 0, "too_close_to_tell": 1}, "mean_difference": -1.02, "mean_absolute_difference_as_percent_of_the_mean_size": 17.5, "mean_absolute_difference_in_changes_between_members_as_percent_of_their_mean_size": 9.8}, "r²SCAN against HSE06": {"on_each_member's_sign": {"agree": 3, "disagree": 0, "too_close_to_tell": 2}, "on_each_pair's_order": {"agree": 8, "disagree": 0, "too_close_to_tell": 2}, "mean_difference": -2.79, "mean_absolute_difference_as_percent_of_the_mean_size": 47.8, "mean_absolute_difference_in_changes_between_members_as_percent_of_their_mean_size": 19.0}, "PBEsol against HSE06": {"on_each_member's_sign": {"agree": 3, "disagree": 0, "too_close_to_tell": 2}, "on_each_pair's_order": {"agree": 6, "disagree": 0, "too_close_to_tell": 4}, "mean_difference": -4.35, "mean_absolute_difference_as_percent_of_the_mean_size": 74.5, "mean_absolute_difference_in_changes_between_members_as_percent_of_their_mean_size": 48.4}}}, {"quantity": "the net spin in the space that is nearer to the guest than to any other atom, in electrons", "methods_and_checks": ["These are calculated by DFT in VASP, in HSE06, a dielectric-dependent PBE0, r²SCAN and PBEsol, all at HSE06's static structure, with no spin–orbit coupling. Even in the hybrids, a small isotropic part can be off by tens of per cent or more for that reason, as each record's tests on radicals show. Each cell has one k-point. For the same spin density a coupling goes as 1/S. Against measured couplings, HSE06's median error in size was 7% for nuclei other than transition-metal guests' own, which passed our check, and 39% for those, which missed it: d³ and d⁵ ions were too small, and the d⁷ and d⁸ ions of Co, Ni and Cu too large."], "members": [{"member": "Mg_C(-1) in diamond", "HSE06": 0.062, "DD-PBE0": 0.062, "r²SCAN": 0.06, "PBEsol": 0.067}, {"member": "Mg_Ge(-1) in germanium", "note": "its one k-point may be rough; its spin is spread widely; perhaps not the lowest state", "HSE06": 0.073, "DD-PBE0": 0.055, "r²SCAN": 0.06, "PBEsol": 0.047}, {"member": "Mg_Si(-1) in 3C-SiC", "note": "its own record has a further note", "HSE06": 0.052, "DD-PBE0": 0.05, "r²SCAN": 0.049, "PBEsol": 0.046}, {"member": "Mg_Si(-1) in 4H-SiC", "note": "on the quasi-cubic site of Si", "HSE06": 0.048, "DD-PBE0": 0.047, "r²SCAN": 0.047, "PBEsol": 0.044}, {"member": "Mg_Si(-1) in silicon", "HSE06": 0.113, "DD-PBE0": 0.102, "r²SCAN": 0.105, "PBEsol": 0.086}], "agreement": {"margin": 0.02, "all methods": {"on_each_member's_sign": {"agree": 5, "disagree": 0}, "on_each_pair's_order": {"agree": 3, "disagree": 0, "too_close_to_tell": 7}}, "DD-PBE0 against HSE06": {"on_each_member's_sign": {"agree": 5, "disagree": 0}, "on_each_pair's_order": {"agree": 4, "disagree": 0, "too_close_to_tell": 6}, "mean_difference": -0.0064, "mean_absolute_difference_as_percent_of_the_mean_size": 9.2, "mean_absolute_difference_in_changes_between_members_as_percent_of_their_mean_size": 30.5}, "r²SCAN against HSE06": {"on_each_member's_sign": {"agree": 5, "disagree": 0}, "on_each_pair's_order": {"agree": 4, "disagree": 0, "too_close_to_tell": 6}, "mean_difference": -0.0054, "mean_absolute_difference_as_percent_of_the_mean_size": 7.8, "mean_absolute_difference_in_changes_between_members_as_percent_of_their_mean_size": 19.9}, "PBEsol against HSE06": {"on_each_member's_sign": {"agree": 5, "disagree": 0}, "on_each_pair's_order": {"agree": 3, "disagree": 0, "too_close_to_tell": 7}, "mean_difference": -0.0116, "mean_absolute_difference_as_percent_of_the_mean_size": 19.5, "mean_absolute_difference_in_changes_between_members_as_percent_of_their_mean_size": 57.0}}}]}